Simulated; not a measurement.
{"formula": "FrCuO2", "space_group": "Cmcm", "property": "Bader charges", "method": {"name": "r²SCAN, with Bader's analysis of the density", "program": "our DFT code", "known_error": "In our tests on over 100 crystals, our DFT code's and VASP's mean charges of an element differed by 0.01 e in the median, and by about 0.3 e at most, in perchlorates, where our DFT code's match a calculation with all the electrons."}, "notes": ["A Bader charge is not an oxidation state: in a salt it's usually smaller, and in an alloy it also counts how the atoms share the space.", "Our own script averages the atoms' charges, and gives any maximum of the density on a bond between two like atoms of a non-metal or metalloid to those atoms.", "The values leave out spin–orbit coupling.", "The remaining notes are on the crystal's structure and ground state.", "Nearly all the compounds of Fr from which the hull is built are copies of like elements' compounds, so a missing competing phase is likelier than usual.", "In our tests on oxides and fluorides of Cu or Ag that is beyond divalent, the gap in r²SCAN was typically 45 to 65% narrower than HSE06's, which may itself be too wide."], "structure": {"cell": {"a": 5.568, "b": 12.168, "c": 5.422}, "sites": [["Fr", "4c", 0, 0.1804, 0.25], ["Cu", "4c", 0, 0.4985, 0.25], ["O", "8f", 0, 0.4003, 0.5028]], "relaxed_in": "r²SCAN", "starting_structure": "a guess, made by putting other elements into another crystal's structure, with its cell estimated from like compounds, by learned potentials and a fit to DFT's volumes"}, "values": {"mean_charges_e": {"Fr": 0.88, "Cu": 1.21, "O": -1.04}, "mean_basin_volumes_Å3": {"Fr": 42.0, "Cu": 12.7, "O": 16.2}}, "ground_state": {"method": "r²SCAN", "program": "our DFT code", "energy_above_hull_meV_per_atom": 0, "magnetic_order": "none"}, "notes_on_the_results": {"notes": ["The basins leave out 5% of the cell, where the density is under 0.001 electrons per bohr³."]}, "run_times": {"this_property": ["Our DFT code, r²SCAN single point with Bader charges (8 atoms, 200 k-points): 23 s on 4 vCPUs (Intel Xeon)."]}}